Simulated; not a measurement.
{"series": "Adsorption of PhSH on bare oxides", "what_changes": "the oxide", "about": "These values are gathered from the members' own records, and the series may have further members that aren't given here. A pair of members is compared in the methods that have both. The methods disagree on it if two put it in opposite orders, each by more than any stated margin, and it's otherwise too close to tell if one is within that margin. Signs are counted likewise. A percentage is null where the mean size is within the margin. Agreement between methods doesn't show that they're right.", "quantities": [{"quantity": "adsorption energy, in eV", "methods_and_checks": ["Plane-wave PAW DFT, with one adsorbate in a periodic slab's cell. A learned potential proposed the poses, r²SCAN+rVV10 relaxed the best, and the other functionals took its lowest structure, which they relaxed again on metals and left as it was elsewhere, so another form may be lower in them. Each value is for the lowest structure found in which the adsorbate stays whole, counted from the clean slab and the free adsorbate, and is negative for binding. A member that reacted in every start, or in effect in its lowest structure, is missing. Reactions weren't searched for and no barrier was calculated, so a member with no remark on a lower product may be only metastable too. Members can also differ in their cell, as each one's coverage shows, and unlike surfaces in their slab's thickness and in how fully they're ended."], "members": [{"member": "bare Cu₂O(111)", "note": "0.8 per nm²; S bonded to the surface's Cu at 2.17 Å; counted from another form of the clean slab, 0.11 eV below its first in r²SCAN+rVV10; its class is unchecked against measurements", "r²SCAN+rVV10": -1.8, "rev-vdW-DF2": -1.55, "RPBE-D3": -1.87, "HSE06-D3": -2.03, "ωB97M-V": -1.9}, {"member": "bare α-MoO₃(010)", "note": "0.8 per nm²; no bond to the surface; its class is unchecked against measurements; its own record has a doubt", "r²SCAN+rVV10": -0.51, "rev-vdW-DF2": -0.49, "RPBE-D3": -0.48, "HSE06-D3": -0.49}, {"member": "bare monoclinic WO₃(001)", "note": "0.9 per nm²; S bonded to the surface's W at 2.84 Å; its class is unchecked against measurements", "r²SCAN+rVV10": -1.08, "rev-vdW-DF2": -0.92, "RPBE-D3": -0.9, "HSE06-D3": -1.2, "ωB97M-V": -1.08}], "agreement": {"margin": 0.05, "all methods": {"on_each_member's_sign": {"agree": 3, "disagree": 0}, "on_each_pair's_order": {"agree": 3, "disagree": 0}}, "rev-vdW-DF2 against r²SCAN+rVV10": {"on_each_member's_sign": {"agree": 3, "disagree": 0}, "on_each_pair's_order": {"agree": 3, "disagree": 0}, "mean_difference": 0.143, "mean_absolute_difference_as_percent_of_the_mean_size": 12.7, "mean_absolute_difference_in_changes_between_members_as_percent_of_their_mean_size": 17.8}, "RPBE-D3 against r²SCAN+rVV10": {"on_each_member's_sign": {"agree": 3, "disagree": 0}, "on_each_pair's_order": {"agree": 3, "disagree": 0}, "mean_difference": 0.0467, "mean_absolute_difference_as_percent_of_the_mean_size": 8.3, "mean_absolute_difference_in_changes_between_members_as_percent_of_their_mean_size": 19.4}, "HSE06-D3 against r²SCAN+rVV10": {"on_each_member's_sign": {"agree": 3, "disagree": 0}, "on_each_pair's_order": {"agree": 3, "disagree": 0}, "mean_difference": -0.11, "mean_absolute_difference_as_percent_of_the_mean_size": 10.9, "mean_absolute_difference_in_changes_between_members_as_percent_of_their_mean_size": 19.4}, "ωB97M-V against r²SCAN+rVV10": {"on_each_member's_sign": {"agree": 2, "disagree": 0}, "on_each_pair's_order": {"agree": 1, "disagree": 0}, "mean_difference": -0.05, "mean_absolute_difference_as_percent_of_the_mean_size": 3.5, "mean_absolute_difference_in_changes_between_members_as_percent_of_their_mean_size": 13.9}}}]}